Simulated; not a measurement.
{"title": "Zr dissolved in Ti₃SiC₂", "series": ["Guests in Ti₃SiC₂, on the Si site", "Guests in Ti₃SiC₂, on the Ti site", "Zr in conducting carbides, on a metal's site", "Zr in conducting carbides, on a non-metal's site"], "method": "Plane-wave PAW DFT in our DFT code, in a neutral periodic cell of the ideal crystal, of fixed size, at 0 K, with no zero-point energy or spin–orbit coupling. The learned potential PET-OMat-S 1.0 proposed starting structures, and gives none of the values. r²SCAN relaxed them with quicker settings: a 2×2×2 k-mesh, a smearing of 0.2 eV, coarser grids, larger cores for a host's late metals, and plane waves that fade out around 390 eV. r²SCAN's energies are single points at those structures, on a 6×6×4 mesh (interpolated from a coarser one) with that cutoff at 390 eV and a search for lower electronic and magnetic states, and are extrapolated from a smearing of 0.1 eV to none. PBEsol, RPBE and optB86b-vdW gave single points on the coarse mesh, with spin only where r²SCAN has moments and with those structures stretched to each one's own lattice, and take r²SCAN's correction for the mesh.", "definitions": "A solution energy is that of putting one guest atom in the crystal, and is positive where that costs energy. The guest comes from hexagonal close-packed Zr. A removed host atom joins its own pure element (hexagonal close-packed Ti; diamond-cubic Si; diamond), so energies for different sites aren't for one equilibrium. A relaxation volume is by how much the defect would swell the crystal at a fixed shape (which the bulk modulus also assumes), from the cell's pressure. The strain energy is roughly what that swelling would take off the solution energy, and hasn't been taken off.", "known_errors": "These solution energies haven't been checked against measurements. In tests, a final mesh 1.6 times as dense moved 9 solution energies by 0.03 eV on average (0.9% of their size, and 0.06 eV at most). Cells of twice the size moved 15 solution energies by 0.05 eV on average (1.4% of their size, and 0.19 eV at most). VASP in our DFT code's place moved 9 solution energies by 0.01 eV on average (0.3% of their size, and 0.03 eV at most).", "host": {"name": "Ti₃SiC₂", "structure": "layered MAX phase", "space_group": "P6_3/mmc (194)", "r²SCAN lattice constants, Å": [3.067, 3.067, 17.681], "r²SCAN bulk modulus, GPa": 193, "supercell": "192 sites, at least 12.27 Å from their images", "formation energy, eV per atom": {"r²SCAN": -0.97, "PBEsol": -0.93, "RPBE": -0.86, "optB86b-vdW": -0.93}, "r²SCAN mean Bader charges, e": {"Ti": 1.62, "Si": -1.04, "C": -1.92}}, "sites": {"on the Ti site": {"solution energy, eV": {"against pure Ti": {"r²SCAN": 0.37, "PBEsol": 0.41, "RPBE": 0.31, "optB86b-vdW": 0.38}}, "agreement": "r²SCAN, PBEsol, RPBE and optB86b-vdW put it from 0.31 to 0.41 eV, a spread of 27% of r²SCAN's value.", "in r²SCAN": {"guest's nearest atoms' distances, Å": {"C": [2.22, 2.22, 2.22], "Si": [2.76, 2.76, 2.77]}, "guest's Bader charge, e": 1.71, "guest's Bader volume, Å³": 12.3, "guest's moment, μB": 0.0, "relaxation volume, Å³": 6.6, "those distances in the perfect crystal, Å": {"C": [2.09, 2.09, 2.09], "Si": [2.7, 2.7, 2.7]}, "guest's distance from the site, Å": 0.16, "largest move of a host atom, Å": 0.24, "strain energy of the fixed cell, eV": 0.01, "atoms around the guest (x y z from it, Å)": "C -1.57 0.91 1.28; C 0.00 -1.82 1.27; C 1.57 0.91 1.28; Si 0.00 1.99 -1.91; Si -1.73 -0.99 -1.91; Si 1.74 -1.00 -1.91; Ti -1.54 -0.89 2.54; Ti 0.00 1.77 2.54; Ti -1.54 -2.68 0.17; Ti -3.10 0.00 0.17; Ti 1.54 -0.89 2.54; Ti -1.55 2.68 0.17; Ti 1.55 2.68 0.17; Ti 1.55 -2.68 0.17; Ti 3.10 0.00 0.17", "each Wyckoff site's energy over the lowest, with the quicker settings, eV": [["2a", 0.28], ["4f", 0.0]]}}, "on the Si site": {"solution energy, eV": {"against pure Si": {"r²SCAN": 1.45, "PBEsol": 1.63, "RPBE": 1.49, "optB86b-vdW": 1.48}}, "agreement": "r²SCAN, PBEsol, RPBE and optB86b-vdW put it from 1.45 to 1.63 eV, a spread of 12% of r²SCAN's value.", "in r²SCAN": {"guest's nearest atoms' distances, Å": {"Ti": [2.77, 2.77, 2.78, 2.78, 2.79, 2.79], "Si": [2.98, 2.98, 2.98, 2.99, 2.99, 3.0]}, "guest's Bader charge, e": 0.39, "guest's Bader volume, Å³": 18.1, "guest's moment, μB": 0.0, "relaxation volume, Å³": 7.0, "those distances in the perfect crystal, Å": {"Ti": [2.7, 2.7, 2.7, 2.7, 2.7, 2.7], "Si": [3.07, 3.07, 3.07, 3.07, 3.07, 3.07]}, "guest's distance from the site, Å": 0.02, "largest move of a host atom, Å": 0.12, "strain energy of the fixed cell, eV": 0.01, "atoms around the guest (x y z from it, Å)": "Ti -0.01 -1.78 2.12; Ti -0.01 -1.78 -2.12; Ti 1.54 0.91 2.12; Ti 1.54 0.91 -2.12; Ti -1.56 0.91 2.12; Ti -1.56 0.91 -2.13; Si 1.41 -2.62 0.00; Si -1.42 -2.61 0.00; Si 2.98 0.10 0.00; Si 1.55 2.55 0.00; Si -2.99 0.09 0.00; Si -1.57 2.55 0.00"}}}, "run_times": ["r²SCAN relaxation of the perfect supercell, in our DFT code (192 atoms): 189 s on 16 vCPUs (AMD EPYC).", "r²SCAN single points at the full cutoff, on the fine mesh with a search for lower electronic states, and on the coarse mesh, in our DFT code (192 atoms): 1,131 s on 32 vCPUs (AMD EPYC).", "single points in PBEsol, RPBE, optB86b-vdW, in our DFT code (192 atoms): 349 s on 8 vCPUs (AMD EPYC).", "relaxations of a reference crystal or molecule in each functional, in our DFT code, 10 runs (2 to 12 atoms): 4 to 38 s each on 8 vCPUs (AMD EPYC).", "a search for single sites' forms with the learned potential PET-OMat-S 1.0, which only proposes structures, 2 runs (192 atoms): 76 to 126 s each on 4 vCPUs (Intel Xeon).", "r²SCAN relaxations of one site, in our DFT code, 2 runs (192 atoms): 247 to 441 s each on 8 vCPUs (AMD EPYC 9755).", "r²SCAN single points at the full cutoff, on the fine mesh with a search for lower electronic states, and on the coarse mesh, in our DFT code, 2 runs (192 atoms): 52 to 55 s each on one H100.", "single points in PBEsol, RPBE, optB86b-vdW, in our DFT code, 2 runs (192 atoms): 13 s each on one H100."]}